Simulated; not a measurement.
{"series": "Thermal ALD from Ru(acac)2(CO)2 and H2", "what_changes": "the film or its face", "about": "These values are gathered from the members' own records, and the series may have further members that aren't given here. A pair of members is compared in the methods that have both. The methods disagree on it if two put it in opposite orders, each by more than any stated margin, and it's otherwise too close to tell if one is within that margin. Signs are counted likewise. A percentage is null where the mean size is within the margin. Agreement between methods doesn't show that they're right.", "quantities": [{"quantity": "the lowest temperature at which one dose of the precursor by itself leaves a C atom a nm² in broken ligands, in K", "methods_and_checks": ["Our own mean-field simulations of thermal ALD on one face of the film, every 25 °C from 50 to 650 °C, with rate constants from plane-wave DFT: rev-vdW-DF2's structures and vibrations, and each functional's single points. Doses are 10 Pa of the precursor for 2 s and 100 Pa of each co-reactant for 10 s. optB88-vdW is close kin to rev-vdW-DF2, and RPBE has no dispersion, which can give a molecule a false barrier to landing. The model has only the film's own surface and buries free carbon only where a quantity says so, so it can miss the decomposition that ends a real window. It assumes that by-products never return, so that an uphill cycle can run, that a dose of Si or B limits itself, and that just one layer of a compound film can react in a cycle, and mixes freely. It also assumes that H and a co-reactant's own species don't crowd the precursor's, though in DFT's layers they do. Many windows rest on that, so a note gives rev-vdW-DF2's value with shared crowding where it differs. Each cycle has its own list of steps, whose choice can change a carbon-bearing precursor's growth hundreds of times, and decide whether there is any. A full layer can jam, since a step's products need their whole size in it, which can give a false lack of growth. Growth can be very sensitive to those sizes: making one residue 7% smaller cut one cycle's a hundredfold, and giving fragments that differ only in H their own sizes, in place of one, moved some onsets by over 200 K, in several functionals alike. Growth counts as the film's where it's near its composition, the precursor doesn't go on depositing with its residues, and no one foreign solid stays favoured, with over one atom a nm² of its foreign elements on the face, through all the doses (in unlimited growth, the precursor's) of the last cycle, or of most of the last ones where they swing. One usually is after some dose, so a real film may be impure. Growth doesn't count as self-limited where a longer dose of the precursor, or of a co-reactant with Al or Zn, was found to raise the deposit steeply, to several layers. All four functionals put every checked deposition from a halide, a carbonyl or RuO4 too far uphill, by about half of its enthalpy's mean size, so a lack of growth, or etching, may be false even where they agree. This model missed our pass mark against published processes (70% of each outcome right, and temperatures within 50 K, better than guessing their median and 75% in order). So did an earlier version, whose cases guided its changes. It ran at its own doses, on flat faces, and is fitted to no case, but wasn't built blind to any. Growth counted, self-limited or not, at any temperature that the paper tried, unless one foreign solid stayed favoured. The figures are rev-vdW-DF2's. Its new cases are too few for a pass. Of 6 processes that grew the metal, it grew it in 3, but all of those are just old cases with one more dose. In 6 that grew an oxide or a nitride, it grew no metal, but nothing else either. For 7 precursors, its temperatures of decomposition were a mean 219 K from the published ones (42% of the absolute temperature; +162 K with its sign), or 120 K (23%; +40 K) if their carbon can become graphite, against 85 K for guessing their median. Many of the published ones are only upper bounds, and one is disputed. On the old cases, which are no test of the changes, it grew the metal in 19 of the 24 that did (RPBE in 4, and rev-vdW-DF2 in 2 if every adsorbate crowds every other), and wrongly in 3 of the 11 that didn't. It was off by 78 K (16%; +58 K) in 18 lowest reported temperatures of growth, against 47 K for guessing, and by 267 K (50%; +255 K) in 8 of decomposition, or 126 K (24%; +37 K) with graphite, against 86 K. Temperatures outside 50 to 650 °C count as those ends, and without graphite 9 of the 15 precursors didn't decompose below 650 °C. Most of the processes that grew the metal burn the ligands of Ru, Rh or Ir, and none confirms the model's growth from a chloride, or of a silicide or an aluminide. The model also missed our pass mark on published processes for Co, Cu, Ni, Pt, W and four nitrides, with no silicide or aluminide among them. They were listed beforehand, but the model was then changed after runs on closely related cycles, and a few weren't calculated. In rev-vdW-DF2 it grew the metal in 13 of 15 that did (7 if every adsorbate crowds every other, and 4 in RPBE), though two of those were only a Cu precursor's own decomposition. The count stayed at 13 until more of nitrogen's steps were added, which made it 14, but that came after these results had been seen, so the gain is no test. It grew the metal in just 2 of 12 more that had been set aside as poorer tests. It grew a conducting nitride in 2 of 10 that did, and only from 450 °C. Of 28 that gave an oxide, another nitride or nothing, it wrongly grew the conductor in 11 (4 with that crowding), and nothing in 14. With O₂ or O₃ as the only co-reactant, all 12 processes of Co, Cu, Ni and W really gave oxides, but it gave the metal in 7. It was off by a mean 122 K (23% of the absolute temperature; +89 K with its sign) in 11 lowest reported temperatures of growth, most of all on the nitrides, against 79 K for guessing their median. In 11 temperatures of decomposition, many only bounds and none on Cu or Ni, it was off by 264 K (51%; +264 K), or 135 K (26%; +84 K) with graphite, against 66 K. Those figures count as 650 °C the 2 that didn't grow below that, and the 7 that didn't decompose (1 with graphite)."], "members": [{"member": "Ru(0001)", "note": "None up to 923 K in RPBE. Perhaps lower in rev-vdW-DF2, r²SCAN+rVV10 and optB88-vdW. The precursor's carbon has no sink in the model's main runs, so any that stays shuts the face, and limits the growth by assumption. A lack of deposition by the precursor alone, or a window's upper end, is therefore no sign that it's stable. In the other limit, if its carbon can also become graphite with no barrier, which may be too easy, the precursor alone first goes on depositing at 175 °C in rev-vdW-DF2. Only bare C atoms and chains become graphite, so any other fragments can jam the face, and delay that by over 100 K.", "rev-vdW-DF2": 323.0, "r²SCAN+rVV10": 323.0, "optB88-vdW": 323.0}, {"member": "Ru(10-11)", "note": "Perhaps lower in rev-vdW-DF2, r²SCAN+rVV10, optB88-vdW and RPBE. As the precursor lands, a ligand already lets go of much of its hold on the metal, so its binding includes that, and its first barriers aren't those of the whole molecule. Whether a search finds such a form is partly chance, and can make similar precursors' binding differ by over 2 eV. The precursor's carbon has no sink in the model's main runs, so any that stays shuts the face, and limits the growth by assumption. A lack of deposition by the precursor alone, or a window's upper end, is therefore no sign that it's stable. In the other limit, if its carbon can also become graphite with no barrier, which may be too easy, the precursor alone first goes on depositing at 150 °C in rev-vdW-DF2. Only bare C atoms and chains become graphite, so any other fragments can jam the face, and delay that by over 100 K.", "rev-vdW-DF2": 323.0, "r²SCAN+rVV10": 323.0, "optB88-vdW": 323.0, "RPBE": 323.0}, {"member": "Ru(10-15)", "note": "Perhaps lower in rev-vdW-DF2, r²SCAN+rVV10, optB88-vdW and RPBE. In the model all sites are alike, and each fragment and top has the best place that was found, so on this face every site can act as the step's edge, and the terraces have no paths of their own. The precursor's carbon has no sink in the model's main runs, so any that stays shuts the face, and limits the growth by assumption. A lack of deposition by the precursor alone, or a window's upper end, is therefore no sign that it's stable. In the other limit, if its carbon can also become graphite with no barrier, which may be too easy, the precursor alone first goes on depositing at 250 °C in rev-vdW-DF2. Only bare C atoms and chains become graphite, so any other fragments can jam the face, and delay that by over 100 K.", "rev-vdW-DF2": 323.0, "r²SCAN+rVV10": 323.0, "optB88-vdW": 323.0, "RPBE": 323.0}], "agreement": {"margin": 25.0, "all methods but RPBE": {"on_each_member's_sign": {"agree": 3, "disagree": 0}, "on_each_pair's_order": {"agree": 0, "disagree": 0, "too_close_to_tell": 3}}, "all methods": {"on_each_member's_sign": {"agree": 3, "disagree": 0}, "on_each_pair's_order": {"agree": 0, "disagree": 0, "too_close_to_tell": 3}}, "r²SCAN+rVV10 against rev-vdW-DF2": {"on_each_member's_sign": {"agree": 3, "disagree": 0}, "on_each_pair's_order": {"agree": 0, "disagree": 0, "too_close_to_tell": 3}, "mean_difference": 0.0, "mean_absolute_difference_as_percent_of_the_mean_size": 0.0, "mean_absolute_difference_in_changes_between_members_as_percent_of_their_mean_size": null}, "optB88-vdW against rev-vdW-DF2": {"on_each_member's_sign": {"agree": 3, "disagree": 0}, "on_each_pair's_order": {"agree": 0, "disagree": 0, "too_close_to_tell": 3}, "mean_difference": 0.0, "mean_absolute_difference_as_percent_of_the_mean_size": 0.0, "mean_absolute_difference_in_changes_between_members_as_percent_of_their_mean_size": null}, "RPBE against rev-vdW-DF2": {"on_each_member's_sign": {"agree": 2, "disagree": 0}, "on_each_pair's_order": {"agree": 0, "disagree": 0, "too_close_to_tell": 1}, "mean_difference": 0.0, "mean_absolute_difference_as_percent_of_the_mean_size": 0.0, "mean_absolute_difference_in_changes_between_members_as_percent_of_their_mean_size": null}}}, {"quantity": "the lowest temperature at which the precursor by itself goes on depositing if its carbon can also become graphite with no barrier, in K", "methods_and_checks": ["Our own mean-field simulations of thermal ALD on one face of the film, every 25 °C from 50 to 650 °C, with rate constants from plane-wave DFT: rev-vdW-DF2's structures and vibrations, and each functional's single points. Doses are 10 Pa of the precursor for 2 s and 100 Pa of each co-reactant for 10 s. optB88-vdW is close kin to rev-vdW-DF2, and RPBE has no dispersion, which can give a molecule a false barrier to landing. The model has only the film's own surface and buries free carbon only where a quantity says so, so it can miss the decomposition that ends a real window. It assumes that by-products never return, so that an uphill cycle can run, that a dose of Si or B limits itself, and that just one layer of a compound film can react in a cycle, and mixes freely. It also assumes that H and a co-reactant's own species don't crowd the precursor's, though in DFT's layers they do. Many windows rest on that, so a note gives rev-vdW-DF2's value with shared crowding where it differs. Each cycle has its own list of steps, whose choice can change a carbon-bearing precursor's growth hundreds of times, and decide whether there is any. A full layer can jam, since a step's products need their whole size in it, which can give a false lack of growth. Growth can be very sensitive to those sizes: making one residue 7% smaller cut one cycle's a hundredfold, and giving fragments that differ only in H their own sizes, in place of one, moved some onsets by over 200 K, in several functionals alike. Growth counts as the film's where it's near its composition, the precursor doesn't go on depositing with its residues, and no one foreign solid stays favoured, with over one atom a nm² of its foreign elements on the face, through all the doses (in unlimited growth, the precursor's) of the last cycle, or of most of the last ones where they swing. One usually is after some dose, so a real film may be impure. Growth doesn't count as self-limited where a longer dose of the precursor, or of a co-reactant with Al or Zn, was found to raise the deposit steeply, to several layers. All four functionals put every checked deposition from a halide, a carbonyl or RuO4 too far uphill, by about half of its enthalpy's mean size, so a lack of growth, or etching, may be false even where they agree. This model missed our pass mark against published processes (70% of each outcome right, and temperatures within 50 K, better than guessing their median and 75% in order). So did an earlier version, whose cases guided its changes. It ran at its own doses, on flat faces, and is fitted to no case, but wasn't built blind to any. Growth counted, self-limited or not, at any temperature that the paper tried, unless one foreign solid stayed favoured. The figures are rev-vdW-DF2's. Its new cases are too few for a pass. Of 6 processes that grew the metal, it grew it in 3, but all of those are just old cases with one more dose. In 6 that grew an oxide or a nitride, it grew no metal, but nothing else either. For 7 precursors, its temperatures of decomposition were a mean 219 K from the published ones (42% of the absolute temperature; +162 K with its sign), or 120 K (23%; +40 K) if their carbon can become graphite, against 85 K for guessing their median. Many of the published ones are only upper bounds, and one is disputed. On the old cases, which are no test of the changes, it grew the metal in 19 of the 24 that did (RPBE in 4, and rev-vdW-DF2 in 2 if every adsorbate crowds every other), and wrongly in 3 of the 11 that didn't. It was off by 78 K (16%; +58 K) in 18 lowest reported temperatures of growth, against 47 K for guessing, and by 267 K (50%; +255 K) in 8 of decomposition, or 126 K (24%; +37 K) with graphite, against 86 K. Temperatures outside 50 to 650 °C count as those ends, and without graphite 9 of the 15 precursors didn't decompose below 650 °C. Most of the processes that grew the metal burn the ligands of Ru, Rh or Ir, and none confirms the model's growth from a chloride, or of a silicide or an aluminide. The model also missed our pass mark on published processes for Co, Cu, Ni, Pt, W and four nitrides, with no silicide or aluminide among them. They were listed beforehand, but the model was then changed after runs on closely related cycles, and a few weren't calculated. In rev-vdW-DF2 it grew the metal in 13 of 15 that did (7 if every adsorbate crowds every other, and 4 in RPBE), though two of those were only a Cu precursor's own decomposition. The count stayed at 13 until more of nitrogen's steps were added, which made it 14, but that came after these results had been seen, so the gain is no test. It grew the metal in just 2 of 12 more that had been set aside as poorer tests. It grew a conducting nitride in 2 of 10 that did, and only from 450 °C. Of 28 that gave an oxide, another nitride or nothing, it wrongly grew the conductor in 11 (4 with that crowding), and nothing in 14. With O₂ or O₃ as the only co-reactant, all 12 processes of Co, Cu, Ni and W really gave oxides, but it gave the metal in 7. It was off by a mean 122 K (23% of the absolute temperature; +89 K with its sign) in 11 lowest reported temperatures of growth, most of all on the nitrides, against 79 K for guessing their median. In 11 temperatures of decomposition, many only bounds and none on Cu or Ni, it was off by 264 K (51%; +264 K), or 135 K (26%; +84 K) with graphite, against 66 K. Those figures count as 650 °C the 2 that didn't grow below that, and the 7 that didn't decompose (1 with graphite)."], "members": [{"member": "Ru(0001)", "note": "No temperature can be given in RPBE. The precursor's carbon has no sink in the model's main runs, so any that stays shuts the face, and limits the growth by assumption. A lack of deposition by the precursor alone, or a window's upper end, is therefore no sign that it's stable. In the other limit, if its carbon can also become graphite with no barrier, which may be too easy, the precursor alone first goes on depositing at 175 °C in rev-vdW-DF2. Only bare C atoms and chains become graphite, so any other fragments can jam the face, and delay that by over 100 K.", "rev-vdW-DF2": 448.0, "r²SCAN+rVV10": 473.0, "optB88-vdW": 423.0}, {"member": "Ru(10-11)", "note": "No temperature can be given in RPBE. With shared crowding, 398 K. As the precursor lands, a ligand already lets go of much of its hold on the metal, so its binding includes that, and its first barriers aren't those of the whole molecule. Whether a search finds such a form is partly chance, and can make similar precursors' binding differ by over 2 eV. The precursor's carbon has no sink in the model's main runs, so any that stays shuts the face, and limits the growth by assumption. A lack of deposition by the precursor alone, or a window's upper end, is therefore no sign that it's stable. In the other limit, if its carbon can also become graphite with no barrier, which may be too easy, the precursor alone first goes on depositing at 150 °C in rev-vdW-DF2. Only bare C atoms and chains become graphite, so any other fragments can jam the face, and delay that by over 100 K.", "rev-vdW-DF2": 423.0, "r²SCAN+rVV10": 448.0, "optB88-vdW": 423.0}, {"member": "Ru(10-15)", "note": "No temperature can be given in RPBE. With shared crowding, 548 K. In the model all sites are alike, and each fragment and top has the best place that was found, so on this face every site can act as the step's edge, and the terraces have no paths of their own. The precursor's carbon has no sink in the model's main runs, so any that stays shuts the face, and limits the growth by assumption. A lack of deposition by the precursor alone, or a window's upper end, is therefore no sign that it's stable. In the other limit, if its carbon can also become graphite with no barrier, which may be too easy, the precursor alone first goes on depositing at 250 °C in rev-vdW-DF2. Only bare C atoms and chains become graphite, so any other fragments can jam the face, and delay that by over 100 K.", "rev-vdW-DF2": 523.0, "r²SCAN+rVV10": 548.0, "optB88-vdW": 523.0}], "agreement": {"margin": 25.0, "all methods": {"on_each_member's_sign": {"agree": 3, "disagree": 0}, "on_each_pair's_order": {"agree": 2, "disagree": 0, "too_close_to_tell": 1}}, "r²SCAN+rVV10 against rev-vdW-DF2": {"on_each_member's_sign": {"agree": 3, "disagree": 0}, "on_each_pair's_order": {"agree": 2, "disagree": 0, "too_close_to_tell": 1}, "mean_difference": 25.0, "mean_absolute_difference_as_percent_of_the_mean_size": 5.4, "mean_absolute_difference_in_changes_between_members_as_percent_of_their_mean_size": 0.0}, "optB88-vdW against rev-vdW-DF2": {"on_each_member's_sign": {"agree": 3, "disagree": 0}, "on_each_pair's_order": {"agree": 2, "disagree": 0, "too_close_to_tell": 1}, "mean_difference": -8.33, "mean_absolute_difference_as_percent_of_the_mean_size": 1.8, "mean_absolute_difference_in_changes_between_members_as_percent_of_their_mean_size": 25.0}}}, {"quantity": "the width of the film's window of self-limited growth up to 400 °C, in K (25 for each temperature in it)", "methods_and_checks": ["Our own mean-field simulations of thermal ALD on one face of the film, every 25 °C from 50 to 650 °C, with rate constants from plane-wave DFT: rev-vdW-DF2's structures and vibrations, and each functional's single points. Doses are 10 Pa of the precursor for 2 s and 100 Pa of each co-reactant for 10 s. optB88-vdW is close kin to rev-vdW-DF2, and RPBE has no dispersion, which can give a molecule a false barrier to landing. The model has only the film's own surface and buries free carbon only where a quantity says so, so it can miss the decomposition that ends a real window. It assumes that by-products never return, so that an uphill cycle can run, that a dose of Si or B limits itself, and that just one layer of a compound film can react in a cycle, and mixes freely. It also assumes that H and a co-reactant's own species don't crowd the precursor's, though in DFT's layers they do. Many windows rest on that, so a note gives rev-vdW-DF2's value with shared crowding where it differs. Each cycle has its own list of steps, whose choice can change a carbon-bearing precursor's growth hundreds of times, and decide whether there is any. A full layer can jam, since a step's products need their whole size in it, which can give a false lack of growth. Growth can be very sensitive to those sizes: making one residue 7% smaller cut one cycle's a hundredfold, and giving fragments that differ only in H their own sizes, in place of one, moved some onsets by over 200 K, in several functionals alike. Growth counts as the film's where it's near its composition, the precursor doesn't go on depositing with its residues, and no one foreign solid stays favoured, with over one atom a nm² of its foreign elements on the face, through all the doses (in unlimited growth, the precursor's) of the last cycle, or of most of the last ones where they swing. One usually is after some dose, so a real film may be impure. Growth doesn't count as self-limited where a longer dose of the precursor, or of a co-reactant with Al or Zn, was found to raise the deposit steeply, to several layers. All four functionals put every checked deposition from a halide, a carbonyl or RuO4 too far uphill, by about half of its enthalpy's mean size, so a lack of growth, or etching, may be false even where they agree. This model missed our pass mark against published processes (70% of each outcome right, and temperatures within 50 K, better than guessing their median and 75% in order). So did an earlier version, whose cases guided its changes. It ran at its own doses, on flat faces, and is fitted to no case, but wasn't built blind to any. Growth counted, self-limited or not, at any temperature that the paper tried, unless one foreign solid stayed favoured. The figures are rev-vdW-DF2's. Its new cases are too few for a pass. Of 6 processes that grew the metal, it grew it in 3, but all of those are just old cases with one more dose. In 6 that grew an oxide or a nitride, it grew no metal, but nothing else either. For 7 precursors, its temperatures of decomposition were a mean 219 K from the published ones (42% of the absolute temperature; +162 K with its sign), or 120 K (23%; +40 K) if their carbon can become graphite, against 85 K for guessing their median. Many of the published ones are only upper bounds, and one is disputed. On the old cases, which are no test of the changes, it grew the metal in 19 of the 24 that did (RPBE in 4, and rev-vdW-DF2 in 2 if every adsorbate crowds every other), and wrongly in 3 of the 11 that didn't. It was off by 78 K (16%; +58 K) in 18 lowest reported temperatures of growth, against 47 K for guessing, and by 267 K (50%; +255 K) in 8 of decomposition, or 126 K (24%; +37 K) with graphite, against 86 K. Temperatures outside 50 to 650 °C count as those ends, and without graphite 9 of the 15 precursors didn't decompose below 650 °C. Most of the processes that grew the metal burn the ligands of Ru, Rh or Ir, and none confirms the model's growth from a chloride, or of a silicide or an aluminide. The model also missed our pass mark on published processes for Co, Cu, Ni, Pt, W and four nitrides, with no silicide or aluminide among them. They were listed beforehand, but the model was then changed after runs on closely related cycles, and a few weren't calculated. In rev-vdW-DF2 it grew the metal in 13 of 15 that did (7 if every adsorbate crowds every other, and 4 in RPBE), though two of those were only a Cu precursor's own decomposition. The count stayed at 13 until more of nitrogen's steps were added, which made it 14, but that came after these results had been seen, so the gain is no test. It grew the metal in just 2 of 12 more that had been set aside as poorer tests. It grew a conducting nitride in 2 of 10 that did, and only from 450 °C. Of 28 that gave an oxide, another nitride or nothing, it wrongly grew the conductor in 11 (4 with that crowding), and nothing in 14. With O₂ or O₃ as the only co-reactant, all 12 processes of Co, Cu, Ni and W really gave oxides, but it gave the metal in 7. It was off by a mean 122 K (23% of the absolute temperature; +89 K with its sign) in 11 lowest reported temperatures of growth, most of all on the nitrides, against 79 K for guessing their median. In 11 temperatures of decomposition, many only bounds and none on Cu or Ni, it was off by 264 K (51%; +264 K), or 135 K (26%; +84 K) with graphite, against 66 K. Those figures count as 650 °C the 2 that didn't grow below that, and the 7 that didn't decompose (1 with graphite)."], "members": [{"member": "Ru(0001)", "note": "The precursor's carbon has no sink in the model's main runs, so any that stays shuts the face, and limits the growth by assumption. A lack of deposition by the precursor alone, or a window's upper end, is therefore no sign that it's stable. In the other limit, if its carbon can also become graphite with no barrier, which may be too easy, the precursor alone first goes on depositing at 175 °C in rev-vdW-DF2. Only bare C atoms and chains become graphite, so any other fragments can jam the face, and delay that by over 100 K.", "rev-vdW-DF2": 0.0, "r²SCAN+rVV10": 125.0, "optB88-vdW": 0.0, "RPBE": 0.0}, {"member": "Ru(10-11)", "note": "As the precursor lands, a ligand already lets go of much of its hold on the metal, so its binding includes that, and its first barriers aren't those of the whole molecule. Whether a search finds such a form is partly chance, and can make similar precursors' binding differ by over 2 eV. The precursor's carbon has no sink in the model's main runs, so any that stays shuts the face, and limits the growth by assumption. A lack of deposition by the precursor alone, or a window's upper end, is therefore no sign that it's stable. In the other limit, if its carbon can also become graphite with no barrier, which may be too easy, the precursor alone first goes on depositing at 150 °C in rev-vdW-DF2. Only bare C atoms and chains become graphite, so any other fragments can jam the face, and delay that by over 100 K.", "rev-vdW-DF2": 0.0, "r²SCAN+rVV10": 0.0, "optB88-vdW": 0.0, "RPBE": 0.0}, {"member": "Ru(10-15)", "note": "In the model all sites are alike, and each fragment and top has the best place that was found, so on this face every site can act as the step's edge, and the terraces have no paths of their own. The precursor's carbon has no sink in the model's main runs, so any that stays shuts the face, and limits the growth by assumption. A lack of deposition by the precursor alone, or a window's upper end, is therefore no sign that it's stable. In the other limit, if its carbon can also become graphite with no barrier, which may be too easy, the precursor alone first goes on depositing at 250 °C in rev-vdW-DF2. Only bare C atoms and chains become graphite, so any other fragments can jam the face, and delay that by over 100 K.", "rev-vdW-DF2": 0.0, "r²SCAN+rVV10": 0.0, "optB88-vdW": 0.0, "RPBE": 0.0}], "agreement": {"margin": 25.0, "all methods but RPBE": {"on_each_member's_sign": {"agree": 0, "disagree": 0, "too_close_to_tell": 3}, "on_each_pair's_order": {"agree": 0, "disagree": 0, "too_close_to_tell": 3}}, "all methods": {"on_each_member's_sign": {"agree": 0, "disagree": 0, "too_close_to_tell": 3}, "on_each_pair's_order": {"agree": 0, "disagree": 0, "too_close_to_tell": 3}}, "r²SCAN+rVV10 against rev-vdW-DF2": {"on_each_member's_sign": {"agree": 0, "disagree": 0, "too_close_to_tell": 3}, "on_each_pair's_order": {"agree": 0, "disagree": 0, "too_close_to_tell": 3}, "mean_difference": 41.7, "mean_absolute_difference_as_percent_of_the_mean_size": null, "mean_absolute_difference_in_changes_between_members_as_percent_of_their_mean_size": null}, "optB88-vdW against rev-vdW-DF2": {"on_each_member's_sign": {"agree": 0, "disagree": 0, "too_close_to_tell": 3}, "on_each_pair's_order": {"agree": 0, "disagree": 0, "too_close_to_tell": 3}, "mean_difference": 0.0, "mean_absolute_difference_as_percent_of_the_mean_size": null, "mean_absolute_difference_in_changes_between_members_as_percent_of_their_mean_size": null}, "RPBE against rev-vdW-DF2": {"on_each_member's_sign": {"agree": 0, "disagree": 0, "too_close_to_tell": 3}, "on_each_pair's_order": {"agree": 0, "disagree": 0, "too_close_to_tell": 3}, "mean_difference": 0.0, "mean_absolute_difference_as_percent_of_the_mean_size": null, "mean_absolute_difference_in_changes_between_members_as_percent_of_their_mean_size": null}}}]}